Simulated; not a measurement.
{"subject": "The ideal tensile strength of the Σ7 (21-30)[0001] symmetric tilt boundary of Ru (hcp)", "series": ["Tensile strength of grain boundaries in Ru (hcp): symmetric tilt about [0001]", "Tensile strength of grain boundaries in Ru (hcp): twins by 180° about the boundary's normal", "Tensile strength of the Σ7 (21-30)[0001] symmetric tilt boundary in hcp crystals"], "method": "Plane-wave PAW DFT in VASP 6.6.1 (our patched build, which its runs name), at 0 K, without vibrations or spin–orbit coupling. A periodic bicrystal is stretched along its boundaries' normal, with its width held at the bulk's and no shear strain, and its atoms are relaxed at each step. The strength is the highest normal stress on that path. r²SCAN, PBEsol and RPBE each have a path of their own, on their own lattice and with their own random shaking. The cell is too small for a crack or a dislocation to start locally, so this is an ideal strength, far above a real one. The cell has 54 sites, is 4.3 Å across at its narrowest, and has two equivalent boundaries about 12 Å apart. Their starting form was proposed by a search on potentials, relaxed by DFT in our DFT code, and scaled to VASP's lattice. Strains count from that clean cell's height. The steps are of 3% strain, until the stress has fallen by a fifth, or for three steps after its highest. A bicrystal goes on past such a fall while it has slid more than it has opened, and for up to six steps after its highest while its stress is rising again. Two more, of 1.5% and 0.75%, then start from the highest point so far, and from any earlier peak that it fell a fifth from. Each step's start is shaken by 0.02 Å, and relaxed without symmetry, by an optimiser of ours, to 0.008 eV/Å, or until its stress is 30% under the highest. So a stress that is marked as not fully relaxed shows only where we stopped, and might have fallen to nothing. No test for saddles follows, and the highest point usually lies slightly past an instability. The perfect crystal is stretched along the same direction, but unshaken and in its smallest cell, so no slip or longer wave can lower its strength. The datasets are Ru_pv, the cutoff is 450 eV, and the Gaussian smearing is 0.15 eV. The bicrystal's mesh is 7×4×1. Stresses are corrected for the basis's own (Pulay) stress, which was found from the bulk's energies, and is +0.2 GPa in r²SCAN. The k-points that are listed for the lattice's runs are counted before the crystal's symmetry reduced them. The paths have no spin. r²SCAN's highest point is also solved from a start with parallel moments on its transition metals, though a rough first run in PBEsol can remove weak ones.", "known_errors": "In our tests, other shaking and a finer k-mesh changed 15 strengths of six boundaries by a median 2%, but one by over 10% (Cu with Bi), and moved Cu's stresses before the peak by up to 9% of its strength, and Al's by about 5%. Merely rerunning an Ir boundary that rearranges changed its strength by up to 12%. Doubling the cell's narrow side lowered the strength of Mo's Σ5 (310) by 11%, and made the Σ3 (111) of Mo and W give way sooner too, but didn't change that of NiAl's Σ5 (310). A second code, our DFT code, with the unstretched cell's height and shear relaxed, gave seven r²SCAN strengths from 5% lower to 0.5% higher. ", "lab_check": "Ideal strengths of grain boundaries have no lab check, as real ones fail from flaws at far lower stresses.", "the_perfect_crystal": {"strain_percent_and_stress_GPa": {"r²SCAN": [[0.0, 0.0], [3.0, 15.9], [6.0, 27.7], [9.0, 35.9], [12.0, 41.3], [15.0, 44.6], [18.0, 46.0], [19.5, 46.1], [20.25, 46.0], [21.0, 45.8], [24.0, 44.5], [27.0, 42.9]], "PBEsol": [[0.0, 0.1], [3.0, 16.7], [6.0, 28.8], [9.0, 37.3], [12.0, 43.0], [15.0, 46.4], [18.0, 48.0], [19.5, 48.1], [20.25, 48.0], [21.0, 47.9], [24.0, 46.7], [27.0, 45.1]], "RPBE": [[0.0, 0.0], [3.0, 14.1], [6.0, 24.4], [9.0, 31.6], [12.0, 36.3], [15.0, 39.1], [18.0, 40.2], [19.5, 40.2], [20.25, 40.1], [21.0, 39.9], [24.0, 38.7], [27.0, 37.3]]}, "strength_GPa": {"r²SCAN": 46.1, "PBEsol": 48.1, "RPBE": 40.2}, "r²SCAN_at_the_highest_stress": {"mean_sideways_stress_GPa": 26.0, "shear_stress_on_the_plane_GPa": 2.5}}, "the_boundary": {"strain_percent_and_stress_GPa": {"r²SCAN": [[0.0, 0.3], [3.0, 12.9], [6.0, 21.9], [9.0, 28.3], [12.0, 30.6], [12.75, 30.7], [13.5, 19.9, "not fully relaxed"], [15.0, 20.0, "not fully relaxed"]], "PBEsol": [[0.0, 0.8], [3.0, 13.9], [6.0, 23.3], [9.0, 29.8], [12.0, 32.8], [13.5, 32.9], [14.25, 22.8, "not fully relaxed"], [15.0, 22.2, "not fully relaxed"]], "RPBE": [[0.0, 0.1], [3.0, 11.3], [6.0, 19.2], [9.0, 24.7], [12.0, 26.8], [12.75, 26.8], [13.5, 18.2, "not fully relaxed"], [15.0, 18.3, "not fully relaxed"]]}, "strength_GPa": {"r²SCAN": 30.7, "PBEsol": 32.9, "RPBE": 26.8}, "r²SCAN_at_the_highest_stress": {"mean_sideways_stress_GPa": 16.7, "shear_stress_on_the_plane_GPa": 0.0}, "r²SCAN_structures": {"most_stretched_bond": {"atoms": "Ru–Ru", "length_A": {"at_0_percent": 2.92, "at_the_highest_stress": 4.22}, "its_nearer_atom_from_a_boundary_A": 0.8}, "roomiest_hole": {"at_0_percent": {"radius_to_the_nearest_nucleus_A": 2.0, "that_atom's_first_distance_from_a_boundary_A": 3}, "at_the_highest_stress": {"radius_to_the_nearest_nucleus_A": 2.5, "that_atom's_first_distance_from_a_boundary_A": 1}, "at_15_percent_not_fully_relaxed": {"radius_to_the_nearest_nucleus_A": 2.7, "that_atom's_first_distance_from_a_boundary_A": 1}}, "largest_sideways_slip_between_neighbours_A": {"at_the_highest_stress": 0.4, "at_15_percent_not_fully_relaxed": 1.1}}}, "result": {"strength_GPa": {"r²SCAN": 30.7, "PBEsol": 32.9, "RPBE": 26.8}, "change_from_the_perfect_crystal_percent": {"r²SCAN": -33.3, "PBEsol": -31.5, "RPBE": -33.3}, "agreement": "The methods span 19% of the highest strength. In r²SCAN, PBEsol and RPBE it's weaker than the perfect crystal."}, "structure": {"about": "The bicrystal at its highest stress, relaxed in r²SCAN, in Cartesian Å. Its boundaries began near 0.5 and 0.0 of its height.", "cell": [[4.269, 0.0, 0.0], [0.0, 7.165, 0.0], [0.0, 0.0, 27.646]], "atoms": ["Ru 1.07 2.77 0.59", "Ru 3.20 4.28 0.27", "Ru 1.07 0.37 1.82", "Ru 3.20 2.01 2.04", "Ru 1.07 4.91 2.52", "Ru 3.20 6.46 3.04", "Ru 1.07 2.40 3.63", "Ru 3.20 3.94 3.99", "Ru 1.07 6.99 4.54", "Ru 3.20 1.35 4.82", "Ru 1.07 4.45 5.55", "Ru 3.20 6.00 5.83", "Ru 1.07 1.85 6.40", "Ru 3.20 3.41 6.71", "Ru 1.07 6.48 7.45", "Ru 3.20 0.89 7.80", "Ru 1.07 3.89 8.31", "Ru 3.20 5.44 8.63", "Ru 1.07 1.37 9.39", "Ru 3.20 2.92 9.74", "Ru 1.07 5.92 10.17", "Ru 3.20 0.31 10.52", "Ru 1.07 3.42 11.28", "Ru 3.20 4.94 11.53", "Ru 1.07 0.67 12.16", "Ru 3.21 2.35 12.42", "Ru 1.07 5.58 13.16", "Ru 3.21 4.40 14.41", "Ru 1.07 2.90 14.08", "Ru 3.21 6.80 15.65", "Ru 1.07 5.17 15.87", "Ru 3.21 2.26 16.36", "Ru 1.07 0.71 16.87", "Ru 3.21 4.77 17.46", "Ru 1.07 3.24 17.81", "Ru 3.21 0.19 18.37", "Ru 1.07 5.83 18.64", "Ru 3.21 2.73 19.37", "Ru 1.07 1.17 19.66", "Ru 3.21 5.32 20.23", "Ru 1.07 3.77 20.54", "Ru 3.21 0.70 21.28", "Ru 1.07 6.29 21.63", "Ru 3.21 3.29 22.14", "Ru 1.07 1.74 22.46", "Ru 3.20 5.80 23.22", "Ru 1.07 4.26 23.57", "Ru 3.21 1.26 24.00", "Ru 1.07 6.87 24.34", "Ru 3.20 3.76 25.11", "Ru 1.07 2.24 25.36", "Ru 3.20 6.51 25.99", "Ru 1.07 4.83 26.25", "Ru 3.20 1.60 26.99"]}, "run_times": ["r²SCAN stresses of the perfect crystal, for its lattice, in VASP (2 atoms): 288 s on 16 vCPUs (Intel Xeon).", "PBEsol stresses of the perfect crystal, for its lattice, in VASP (2 atoms): 102 s on 16 vCPUs (Intel Xeon).", "RPBE stresses of the perfect crystal, for its lattice, in VASP (2 atoms): 102 s on 16 vCPUs (Intel Xeon).", "r²SCAN relaxation in VASP, 8 runs (54 atoms): 1,237 to 7,167 s each on 32 vCPUs (AMD EPYC, Intel Xeon).", "r²SCAN single point from other starting moments in VASP (54 atoms): 3,187 s on 32 vCPUs (AMD EPYC).", "PBEsol relaxation in VASP, 8 runs (54 atoms): 858 to 3,308 s each on 32 vCPUs (AMD EPYC, Intel Xeon).", "RPBE relaxation in VASP, 8 runs (54 atoms): 1,067 to 4,035 s each on 32 vCPUs (AMD EPYC, Intel Xeon).", "r²SCAN relaxation in VASP, 12 runs (2 atoms): 117 to 309 s each on 16 vCPUs (AMD EPYC, Intel Xeon).", "r²SCAN single point from other starting moments in VASP (2 atoms): 408 s on 16 vCPUs (AMD EPYC).", "PBEsol relaxation in VASP, 12 runs (2 atoms): 41 to 101 s each on 16 vCPUs (AMD EPYC, Intel Xeon).", "RPBE relaxation in VASP, 12 runs (2 atoms): 50 to 82 s each on 16 vCPUs (AMD EPYC, Intel Xeon)."]}